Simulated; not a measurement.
{"formula": "In7RhGeO8", "space_group": "F-43m", "property": "Raman spectrum", "method": {"name": "harmonic modes at Γ, from force constants, Born charges and Raman tensors by perturbation theory in r²SCAN, with Placzek's formula for a powder's areas at 532 nm and 300 K, off resonance", "program": "The DFT code, with our own scripts for the modes, their symmetries and their areas", "known_error": "In our tests on 40 insulators, half of 110 measured Raman lines were met within 1.4%, and nine in ten within 7%; the line of largest area was the one that is measured strongest in 8 of 10 crystals (whose spectra we took from memory), and no efficiency was set against a measured one."}, "notes": ["Strongest means of largest area. Widths aren't calculated, and a narrow line may stand taller.", "Only a few kinds of bond are examined in naming a mode's motion, so it may also stretch others.", "Polar modes are given at their transverse frequencies, with only the Raman area that is scattered within about 15 cm⁻¹ of those. Their longitudinal and oblique waves scatter at other frequencies, and are left out of the lines, the total and the shares.", "Stability away from Γ wasn't calculated.", "The remaining notes are on the crystal's structure and ground state.", "The gap of an oxide of Zn, Cd, In or tetravalent Sn in r²SCAN is often half the real one."], "caution": "Some of these results are doubtful; see the notes after them.", "values": {"lines_allowed_by_symmetry": 15, "strongest_line_cm-1": 239, "strongest_line_percent_of_area": 47, "strongest_line_efficiency_1e-9_per_cm_per_sr": 3000, "total_efficiency_1e-9_per_cm_per_sr": 6300, "lines": [{"frequency_cm-1": 85, "symmetry": "T2", "area_percent_of_strongest": 46, "kinetic_energy_and_motion": "In 88%"}, {"frequency_cm-1": 131, "symmetry": "T2", "area_percent_of_strongest": "<1", "kinetic_energy_and_motion": "In 75%, Rh 17%"}, {"frequency_cm-1": 169, "symmetry": "E", "area_percent_of_strongest": 2, "kinetic_energy_and_motion": "In 97%"}, {"frequency_cm-1": 186, "symmetry": "T2", "area_percent_of_strongest": 4, "kinetic_energy_and_motion": "Ge 47%, O 30%, In 23%; shifts GeO₄ groups"}, {"frequency_cm-1": 199, "symmetry": "T2", "area_percent_of_strongest": 6, "kinetic_energy_and_motion": "In 92%"}, {"frequency_cm-1": 239, "symmetry": "A1", "area_percent_of_strongest": 100, "kinetic_energy_and_motion": "In 100%"}, {"frequency_cm-1": 273, "symmetry": "T2", "area_percent_of_strongest": "<1", "kinetic_energy_and_motion": "Rh 64%, In 35%"}, {"frequency_cm-1": 332, "symmetry": "E", "area_percent_of_strongest": "<1", "kinetic_energy_and_motion": "O 100%; bends GeO₄ groups"}, {"frequency_cm-1": 363, "symmetry": "T2", "area_percent_of_strongest": "<1", "kinetic_energy_and_motion": "O 77%, Ge 17%; bends GeO₄ groups"}, {"frequency_cm-1": 399, "symmetry": "T2", "area_percent_of_strongest": 3, "kinetic_energy_and_motion": "O 98%; stretches In–O"}, {"frequency_cm-1": 434, "symmetry": "E", "area_percent_of_strongest": 2, "kinetic_energy_and_motion": "O 98%; stretches In–O"}, {"frequency_cm-1": 437, "symmetry": "T2", "area_percent_of_strongest": 3, "kinetic_energy_and_motion": "O 91%; stretches In–O"}, {"frequency_cm-1": 499, "symmetry": "A1", "area_percent_of_strongest": 42, "kinetic_energy_and_motion": "O 100%; stretches In–O"}, {"frequency_cm-1": 661, "symmetry": "T2", "area_percent_of_strongest": "<1", "kinetic_energy_and_motion": "O 83%, Ge 17%; stretches Ge–O antisymmetrically"}, {"frequency_cm-1": 712, "symmetry": "A1", "area_percent_of_strongest": 4, "kinetic_energy_and_motion": "O 100%; stretches Ge–O symmetrically"}], "optical_modes_by_where_symmetry_allows_them": {"Raman": "3A1 + 3E", "Raman and infrared": "9T2", "neither Raman nor infrared": "4T1"}, "mean_electronic_permittivity": 6.72}, "structure": {"cell": {"a": 10.143}, "sites": [["In", "4a", 0, 0, 0], ["In", "24g", 0.4994, 0.25, 0.25], ["Rh", "4c", 0.25, 0.25, 0.25], ["Ge", "4b", 0.5, 0.5, 0.5], ["O", "16e", 0.6012, 0.6012, 0.6012], ["O", "16e", 0.8796, 0.8796, 0.8796]], "relaxed_in": "r²SCAN", "starting_structure": "a guess, made by putting other elements into another crystal's structure, and relaxing or resizing it with learned potentials"}, "ground_state": {"method": "r²SCAN", "program": "dft", "energy_above_hull_meV_per_atom": 0, "magnetic_order": "none"}, "notes_on_the_results": {"notes": ["In the vibration at 239 cm⁻¹, with the largest move of an atom taken as 0.1 Å, the first-order changes of length include −0.01 to +0.06 Å for In–O (2.12 to 2.37 Å long, and changing most at 2.23) and −0.10 Å for Rh–In (2.53 Å long).", "For the three strongest lines, the sites with at least 15% of the kinetic energy are: In2 (100%) in the A1 line at 239 cm⁻¹; In1 (49%) and In2 (39%) in the T2 line at 85 cm⁻¹; O2 (98%) in the A1 line at 499 cm⁻¹. An element's sites are numbered in the structure's order.", "With a least direct gap of only 1.15 eV in r²SCAN, the Raman strengths are rough, and in our test a gap of 1.2 eV gave ZnO the wrong strongest line. They grow fast as a gap narrows, so any error in the gap shows in them, and a laser of 2.33 eV that is near the real gap, or above it, gives other strengths, by resonance."]}, "run_times": {"this_property": ["r²SCAN DFPT Γ-point phonons, permittivity and Born charges with their ground state (17 atoms, 5×5×5 k-mesh, further k-points of its own for the field's response): 91 s on 16 vCPUs (AMD EPYC).", "r²SCAN DFPT Raman tensors and χ⁽²⁾ with their ground state (17 atoms, 4×4×4 k-mesh, 6×6×6 k-mesh for the density and further k-points of its own for the field's response): 3.4 min on 16 vCPUs (AMD EPYC).", "Together these used 78 vCPU-minutes."]}}